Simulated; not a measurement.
{"formula": "SnTcF6", "space_group": "R-3", "property": "magnetic ground state among collinear orders", "method": {"name": "r²SCAN", "program": "dft", "known_error": "On insulators without a U in our tests, it told rightly whether a magnet has a net moment or is an antiferromagnet in 124 of 135, missed measured ordered moments by 0.4 μB on average, and gave an order to 9 of 22 that really have none. Its competing phases and elements may have used any of our builds. Put on one zero, their energies agreed within 0.13 meV per atom in nine of ten, but about one magnetic run in fifty ended in another state."}, "notes": ["The moments are spins alone, and a site's is that within a sphere whose radius is about 0.4 of its atom's shortest bond. That holds only a third to three quarters of a 4d or 5d ion's spin.", "The values with spin–orbit coupling rest on a further run, with no atom moved and the spins started along c. All the others leave it out."], "caution": "Some of these results are doubtful; see the notes after them.", "structure": {"cell": {"a": 5.382, "c": 15.474}, "sites": [["Sn", "3a", 0, 0, 0], ["Tc", "3b", 0, 0, 0.5], ["F", "18f", 0.0002, 0.2928, 0.4262]], "relaxed_in": "r²SCAN", "starting_structure": "a guess, made by putting other elements into another crystal's structure, and relaxing or resizing it with learned potentials"}, "values": {"magnetic_order": "antiferromagnetic", "kind_of_order_is_decided_in_this_method": true, "net_moment_μB_per_formula_unit": 0.0, "site_moments_μB": {"Tc": [1.74, -1.74], "F": [0.06, -0.06]}, "with_spin_orbit": {"sizes_of_spin_moments_μB": {"Tc": 1.73}}, "without_it_on_the_same_k_points": {"sizes_of_spin_moments_μB": {"Tc": 1.74}}, "list_of_orders": [{"order": "the ground state's order (spins opposed in none of the Tc–Tc pairs at 5.38 Å and all at 6.02 Å)", "energy_meV_per_magnetic_atom": -1.5}, {"order": "spins opposed in 2/3 of the Tc–Tc pairs at 5.38 Å and 1/3 at 6.02 Å", "energy_meV_per_magnetic_atom": -1.1}, {"order": "spins opposed in 2/3 of the Tc–Tc pairs at 5.38 Å and 2/3 at 6.02 Å", "energy_meV_per_magnetic_atom": -0.9}, {"order": "parallel spins", "energy_meV_per_magnetic_atom": 0}]}, "ground_state": {"method": "r²SCAN", "program": "dft", "energy_above_hull_meV_per_atom": 1}, "notes_on_the_results": {"notes": ["By their coarse meshes of k-points, the list's energies can be several meV off.", "Spins are parallel out to 5.38 Å, and opposed in all of the Tc–Tc pairs at 6.02 Å and in all at 8.08 Å. The spins form alternating (001) layers, 5.2 Å apart.", "This is the lowest state found from five collinear starts. The list's distances and energies, per Tc, are from rougher runs with fewer k-points, on the structure relaxed from parallel spins. With the full k-points, and relaxed only where that promised a gain, this state lies 1.5 meV per Tc below parallel spins. Relaxing this order promised next to no gain, so its structure is the one to which the parallel start relaxed. The list leaves out the state without moments, which lies at +2035.", "Without a U, the gap in r²SCAN of a compound with moments on an open d shell can be several times too narrow."]}}